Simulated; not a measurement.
{"reaction": "MoO2Cl2 + CH3C(O)OH → MoO2(CH3C(O)O)Cl + HCl", "what": "Protolysis in the gas: the CH3C(O)O of CH3C(O)OH takes the place of Cl on Mo, and that leaves with its H.", "abbreviations": {"CH3C(O)O": "acetate"}, "about": "One reaction of two uncharged molecules in the gas. The first is a precursor for atomic layer or chemical vapour deposition, a fragment of one or the product of its earlier exchanges, and the other a co-reactant, etchant, by-product or radical that it may meet. Such reactions run where doses overlap, and are only analogues of those on a surface. The reaction was listed by rule, so the same pair may react faster in another way, and its molecules may never have been made. Each is taken as a monomer, though some, such as BH3 and many of Al's, dimerise. Formulas show which atoms are joined, and no multiple bonds.", "method": {"program": "PySCF 2.15.1, in Gaussian basis sets with density fitting. Elements beyond Kr have scalar-relativistic core potentials, and lighter ones no relativity.", "search": "The learned potential OrbMol-v2 searched each molecule's shapes, conformers and spins. It sought the path from random guesses with the bonds half made, and by drawing the free molecules together, and followed each saddle down on both sides. Isomers of one complex are taken to interconvert freely.", "structures": "The lowest few forms of each molecule and the lowest path's saddles were relaxed in ωB97X-D3(BJ), in def2-TZVP with def2-SVP on C and H. So were that path's intermediates, and the reactants' complex and the deepest one where the potential binds them by over 34 kJ/mol, in one whole spin. That functional also gave the harmonic vibrations (by finite differences), the dipoles, the Mayer bond orders and the Hirshfeld charges, whose free atoms are spherical, spin-restricted Hartree–Fock ones.", "energies": "Single points on those structures in def2-TZVPD, with no counterpoise correction. ωB97M-V is the main method, and each molecule has the spin that is lowest in it. Open shells are unrestricted, and so is a singlet saddle, pair's complex or molecule with a partly filled d shell, where ωB97X-D3(BJ) finds that lower. Those states were tested for stability only in that functional, from which the others start. The d⁰ molecules of Cr, Ru and Os were tested too, unless a doubt says otherwise, but are taken as open shells only where all four functionals prefer that by 8 kJ/mol or more, since exact exchange favours it. Other singlet molecules are restricted and untested. r²SCAN has no exact exchange, and usually puts barriers too low. Spin–orbit coupling is left out, but for the levels of free O, OH and halogen atoms, which are from separate first-order PBE0 runs in our DFT code.", "CCSD(T)": "On restricted Hartree–Fock orbitals with a frozen core, in def2-TZVPP, plus MP2's change on going to def2-QZVPP. It isn't extrapolated to a complete basis. Transition metals' outer s and p shells, and the d shells of Ga to Br and In to I, are correlated in these valence bases with no counterpoise correction, which overbinds their saddles and complexes (by up to 26 kJ/mol, or 39%, in a few tests in MP2).", "thermal_terms": "Ideal gases at 1 bar, of rigid rotors with unscaled harmonic vibrations, each in one conformer. The entropy of modes under about 100 cm⁻¹ is damped by Grimme's formula. All the methods share these terms.", "rates": "Transition-state theory from the free reactants over each saddle, with Eckart's tunnelling. That is in series with their meeting, as hard spheres 5 Å across, and with the products' parting, by detailed balance with such a meeting (or for a single product, with its falling apart at kT/h). They're forward rates, in the limit of high pressure, with any complex in a steady state. An error of 10 kJ/mol changes one eightfold at 300 °C. The shared entropies' error can be tenfold too, and isn't in the spread."}, "known_errors": ["Against measurements on small molecules, ωB97M-V missed three of our five marks. Its reaction enthalpies are off by 7 kJ/mol on average (8%) in 27 cases with no transition metal, which passed, and by 20 (24%) in 14 with one, which missed. Its 16 rates of abstraction are off threefold on average, which passed. Its 12 other rates are off twentyfold, and their changes between like cases by 106%, which missed. The worst are its only two of transition metals: Ti(NMe2)4 with NH3 is ten million times too slow, for no known reason, and Fe(CO)4 with H2, which changes spin, 20,000 times too fast. Its 20 activation energies are off by 7 kJ/mol (42%), which missed. In that order CCSD(T), which lacks that Ti case, is off by 6%, 16%, elevenfold, eightfold and 21%. Four more cases have no calculated rate. Nearly all the rates are of silanes and germanes, and none is of Mo, W, Ru, Rh or Ir, nor of an exchange between centres, a silylation, an addition to an oxo or a transfer of O.", "In 47 random cases with a rate, most of them small, a separate search from other random starts gave one over ten times higher in 1 (2%), by 300,000 times, and over ten times lower in 2.", "DFT refines only the potential's lowest saddle for a stage, unless that fails. "], "molecules": {"MoO2Cl2": {"spin": "singlet", "reacting_bonds": ["Mo–Cl 2.24 Å, order 1.00"], "charges_e": ["Mo +0.89"], "dipole_D": 1.02, "symmetry_number": 2}, "CH3C(O)OH": {"spin": "singlet", "reacting_bonds": ["H–O 0.97 Å, order 0.95"], "dipole_D": 1.77, "symmetry_number": 1}, "MoO2(CH3C(O)O)Cl": {"spin": "singlet", "reacting_bonds": ["Mo–O 2.13 Å, order 0.50; summed over that group's 2 donor atoms, 1.01"], "charges_e": ["Mo +0.93"], "dipole_D": 5.02, "symmetry_number": 1}, "HCl": {"spin": "singlet", "reacting_bonds": ["H–Cl 1.28 Å, order 0.99"], "dipole_D": 1.26, "symmetry_number": 1}}, "reaction_enthalpy_at_298_K_kJ_mol": {"ωB97M-V": 3.6, "PW6B95-D3(BJ)": 10.2, "PBE0-D3(BJ)": 13.2, "r²SCAN-D4": 6.7, "CCSD(T)": 0.1, "range": "13.1 kJ/mol, of values near zero", "signs": "too near zero to tell"}, "of_which_zero_point_kJ_mol": -12.0, "reaction_entropy_at_298_K_J_mol_K": -27.1, "ωB97M-V_reaction_free_energy_at_1_bar_kJ_mol": {"100 °C": 14.2, "200 °C": 17.4, "300 °C": 20.5, "400 °C": 23.5}, "paths": [{"whole_spin": "singlet", "tries": 192, "path": "The lowest found. A lower one may exist.", "stages": [{"saddle_between": "the reactants' complex and the products' complex, by descents in DFT", "imaginary_mode_cm-1": "30i", "enthalpy_over_the_free_reactants_at_298_K_kJ_mol": {"ωB97M-V": 15.3, "PW6B95-D3(BJ)": 19.9, "PBE0-D3(BJ)": 16.1, "r²SCAN-D4": 10.5, "CCSD(T)": 16.0, "range": "9.4 kJ/mol, 60% of their mean size", "signs": "agree"}, "of_which_zero_point_kJ_mol": -7.0, "entropy_at_298_K_J_mol_K": -174.9, "parting": ["Mo–Cl 2.92 Å, order 0.34", "H–O 1.59 Å, order 0.13"], "forming": ["Mo–O 1.94 Å, order 0.62; summed over that group's 2 donor atoms, 0.65", "H–Cl 1.34 Å, order 0.82"], "charge_on_the_first_reactants_atoms_e": 0.02, "structure_Å": "Mo 0.00 0.00 0.00; Cl -1.32 1.52 -1.04; Cl -2.53 -0.34 1.40; O 1.37 0.09 -0.92; O 0.48 0.50 1.50; C -0.02 -4.25 0.27; H -0.25 -5.04 1.00; H 1.06 -4.20 0.08; H -0.52 -4.46 -0.69; C -0.49 -2.92 0.78; O -0.28 -1.92 -0.07; O -1.03 -2.76 1.87; H -1.92 -1.44 1.85"}]}], "rates": {"°C": [100, 200, 300, 400], "log10_rate_constant_cm3_per_molecule_and_s": {"ωB97M-V": [-17.8, -17.2, -16.8, -16.5], "PW6B95-D3(BJ)": [-18.4, -17.7, -17.2, -16.8], "PBE0-D3(BJ)": [-17.9, -17.3, -16.8, -16.5], "r²SCAN-D4": [-17.1, -16.6, -16.3, -16.1], "CCSD(T)": [-17.9, -17.3, -16.8, -16.5], "range": [1.3, 1.1, 0.9, 0.7]}, "ωB97M-V_log10_chance_per_collision": [-8.3, -7.7, -7.4, -7.1], "ωB97M-V_limited_at_300_°C_by": "a saddle", "ωB97M-V_tunnelling_factor_at_the_highest_saddle": [1.0, 1.0, 1.0, 1.0]}, "run_times": ["search over shapes, conformers and spins, with the learned potential OrbMol-v2, 4 runs (2 to 11 atoms): 10 to 27 s each on 4 vCPUs (AMD EPYC, Intel Xeon).", "ωB97X-D3(BJ) relaxations and vibrations, and single points in four functionals, in PySCF, 2 runs (5 to 11 atoms): 182 to 1,046 s each on 8 vCPUs (AMD EPYC, Intel Xeon).", "ωB97X-D3(BJ) relaxations and vibrations, and single points in four functionals, in PySCF, 2 runs (2 to 8 atoms): 8 to 142 s each on 4 vCPUs (AMD EPYC).", "search for a reaction's path, with the learned potential OrbMol-v2, 2 runs (13 atoms): 409 to 540 s each on 16 vCPUs (AMD EPYC).", "ωB97X-D3(BJ) saddle search and vibrations, and single points in four functionals, in PySCF (13 atoms): 4,560 s on 8 vCPUs (AMD EPYC).", "ωB97X-D3(BJ) relaxation of a complex, its vibrations, and single points in four functionals, in PySCF (13 atoms): 1,343 s on 8 vCPUs (AMD EPYC).", "CCSD(T) in a triple-zeta basis, and MP2 in that and a quadruple-zeta one, in PySCF (13 atoms): 4,604 s on 32 vCPUs (AMD EPYC).", "CCSD(T) in a triple-zeta basis, and MP2 in that and a quadruple-zeta one, in PySCF, 2 runs (5 to 8 atoms): 94 to 304 s each on 8 vCPUs (AMD EPYC).", "CCSD(T) in a triple-zeta basis, and MP2 in that and a quadruple-zeta one, in PySCF (11 atoms): 2,538 s on 16 vCPUs (AMD EPYC).", "CCSD(T) in a triple-zeta basis, and MP2 in that and a quadruple-zeta one, in PySCF (2 atoms): 4 s on 4 vCPUs (AMD EPYC)."]}